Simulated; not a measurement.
{"material": "perovskite CaSnO₃, stress-free", "wanted": "its energy against competing phases", "series": ["perovskite ASnO₃, stress-free: A changes", "perovskite CaMO₃, stress-free: M changes"], "method": "Plane-wave PAW DFT in VASP 6.6.1 (a patched build, r10), at 0 K and without spin, in a neutral periodic cell, Ca₄Sn₄O₁₂. It has a cutoff of 600 eV, mostly the GW potentials, a correction for Pulay stress, and 16 k-points, moved a quarter of a step off Γ. The learned potential PET-MAD searched for distortions from 34 shaken starts, and PBEsol relaxed its lowest minimum. Each functional relaxed the atoms and the lattice itself, and went on downhill wherever a vibration at Γ was unstable, alone or with a strain, whose stiffness was taken from the learned potential. So only distortions with this cell's period were tried. Each other phase has its own search and relaxations, in a cell and on a k-mesh of its own. The ilmenite-type, 4H hexagonal and defect-pyrochlore cells had no test of their vibrations in DFT. HSE06's energies are for the r²SCAN+rVV10 structures, as PBEsol's on a fine k-mesh plus the hybrid's change from it on a coarse one.", "definitions": "A formula unit is that of the undoped host, CaSnO₃, with its share of any added or missing atoms. Energies have no zero-point or thermal part, and no surfaces. A cell's framework is the bonds of the cations on Sn's sites, up to 1.3 times each one's mean length. The cell counts as its phase while it keeps most of the ideal framework's bonds, gains few others, and keeps roughly its shape, so it may be tilted, distorted, or rebuilt around a dopant. Coordinations are Hoppe's effective ones.", "known_errors": ["These energies have no check against measurements for such oxides.", "In four cases, finer k-meshes moved these energies by up to 1.5 meV per formula unit (6% of that difference), and HSE06's by up to 4 meV (1% of that one).", "The learned potential slightly favours polar forms. Of the first 135 cells that were searched again from another seed, two ended lower, by 1 and 4 meV per formula unit. "], "the ilmenite-type phase's energy over the perovskite one's, in meV per formula unit": {"r²SCAN+rVV10": 112.9, "PBEsol": 2.0, "LDA": 63.8, "HSE06": -1.8, "methods_agree_on_the_sign": "no"}, "the 4H hexagonal phase's energy over the perovskite one's, in meV per formula unit": {"r²SCAN+rVV10": 518.5, "PBEsol": 386.2, "LDA": 474.4, "HSE06": 383.0, "methods_agree_on_the_sign": "yes"}, "the defect-pyrochlore phase's energy over the perovskite one's, in meV per formula unit": {"r²SCAN+rVV10": 1531.6, "PBEsol": 1341.6, "LDA": 1432.0, "HSE06": 1397.5, "methods_agree_on_the_sign": "yes"}, "each_phase_in_r²SCAN+rVV10": {"perovskite": {"space_group": "Pnma", "a_b_c_A": [3.949, 3.949, 3.936], "volume_per_formula_unit_A3": 61.37, "mean_bond_A_and_coordination": {"Ca": [2.429, 6.5], "Sn": [2.062, 6.0]}, "framework's_bonds": {"ideal": 24, "lost": 0, "new": 0}, "largest_shift_from_an_ideal_site_A": 0.62, "HSE06_gap_eV": 4.28}, "ilmenite-type": {"space_group": "R-3", "a_b_c_A": [5.493, 5.493, 15.215], "volume_per_formula_unit_A3": 66.26, "mean_bond_A_and_coordination": {"Ca": [2.344, 5.8], "Sn": [2.083, 5.9]}, "framework's_bonds": {"ideal": 12, "lost": 0, "new": 0}, "largest_shift_from_an_ideal_site_A": 0.08, "HSE06_gap_eV": 4.9}, "4H hexagonal": {"space_group": "P31c", "a_b_c_A": [5.591, 5.591, 9.962], "volume_per_formula_unit_A3": 67.42, "mean_bond_A_and_coordination": {"Ca": [2.361, 5.6], "Sn": [2.077, 5.9]}, "framework's_bonds": {"ideal": 24, "lost": 0, "new": 0}, "largest_shift_from_an_ideal_site_A": 1.17, "HSE06_gap_eV": 4.2}, "defect-pyrochlore": {"space_group": "Fd-3m", "a_b_c_A": [10.365, 10.365, 10.365], "volume_per_formula_unit_A3": 69.61, "mean_bond_A_and_coordination": {"Ca": [2.463, 6.0], "Sn": [2.062, 6.0]}, "framework's_bonds": {"ideal": 24, "lost": 0, "new": 0}, "largest_shift_from_an_ideal_site_A": 0.27, "HSE06_gap_eV": 1.53}}, "run_times": ["a search with the learned potential PET-MAD, 4 runs (10 to 20 atoms): 31 to 71 s each on 16 vCPUs (AMD EPYC).", "PBEsol permittivity and Born charges by perturbation theory in Quantum ESPRESSO (20 atoms): 1,210 s on 16 vCPUs (AMD EPYC).", "PBEsol forces on displaced atoms in Quantum ESPRESSO, 3 runs (20 atoms): 183 to 358 s each on 16 vCPUs (AMD EPYC, Intel Xeon)."]}